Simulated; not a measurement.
{"formula": "Pt2AuS4", "space_group": "P2/m", "property": "Bader charges", "method": {"name": "r²SCAN, with Bader's analysis of the density", "program": "our DFT code", "known_error": "In our tests on over 100 crystals, our DFT code's and VASP's mean charges of an element differed by 0.01 e in the median, and by about 0.3 e at most, in perchlorates, where our DFT code's match a calculation with all the electrons."}, "notes": ["Sites are numbered by element in the order of the structure's list, and are given only where an element's atoms differ by 0.05 e or more.", "A Bader charge is not an oxidation state: in a salt it's usually smaller, and in an alloy it also counts how the atoms share the space.", "Our own script averages the atoms' charges, and gives any maximum of the density on a bond between two like atoms of a non-metal or metalloid to those atoms.", "The values leave out spin–orbit coupling."], "caution": "The crystal's structure or ground state is in some doubt; see the notes after the results.", "values": {"mean_charges_e": {"Pt": 0.48, "Au": 0.24, "S": -0.3}, "charges_of_unlike_sites_e": {"Pt1": 0.5, "Pt2": 0.35, "Pt3": 0.53, "S1": -0.28, "S2": -0.34, "S3": -0.29}, "mean_basin_volumes_Å3": {"Pt": 16.9, "Au": 22.8, "S": 19.6}}, "structure": {"cell": {"a": 6.315, "b": 7.103, "c": 6.705, "beta": 116.1}, "sites": [["Pt", "1a", 0, 0, 0], ["Pt", "1g", 0.5, 0, 0.5], ["Pt", "2j", 0.5, 0.2466, 0], ["Au", "2n", 0.238, 0.5, 0.4244], ["S", "2m", 0.2328, 0, 0.7939], ["S", "2n", 0.2519, 0.5, 0.7857], ["S", "4o", 0.2946, 0.221, 0.2262]], "relaxed_in": "r²SCAN", "starting_structure": "a guess, made by putting other elements into another crystal's structure, and relaxing or resizing it with learned potentials"}, "ground_state": {"method": "r²SCAN", "program": "our DFT code", "energy_above_hull_meV_per_atom": 58, "magnetic_order": "none"}, "notes_on_the_results": {"notes": ["The remaining notes are on the crystal's structure and ground state.", "In r²SCAN, a gap as narrow as this crystal's is often half the real one, or less."]}, "run_times": {"this_property": ["Our DFT code, r²SCAN single point with Bader charges (14 atoms, 144 k-points): 39 s on 4 vCPUs (AMD EPYC)."]}}